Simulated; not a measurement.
{"formula": "Y2(SeO4)3", "space_group": "R-3c", "property": "effective masses", "method": {"name": "r²SCAN without spin–orbit coupling or phonons, as the bare bands' conductivity masses, averaged over each edge's carriers at 300 K", "program": "The DFT code and BoltzTraP2 26.3.1", "known_error": "We have no test on bands as narrow as its holes', whose masses depend strongly on the functional, and whose real carriers often hop as small polarons, while in our tests the electrons' masses of 12 semiconductors were 8% off HSE06's."}, "notes": ["A carrier's mass is the harmonic mean over directions.", "The distance to the next band is the least at one k-point, among the states within 0.1 eV of the edge.", "A density-of-states mass gives the effective density of states at 300 K, and can lie under the conductivity mass where a band isn't parabolic.", "The remaining notes are on the crystal's structure and ground state.", "The gap in r²SCAN is typically 20 to 30% too narrow, by our tests."], "caution": "Some of these results are doubtful; see the notes after them.", "values": {"electron_mass_mₑ": 0.73, "electron_masses_by_direction_mₑ": {"in the ab plane": 0.71, "along c": 0.78}, "electron_density_of_states_mass_mₑ": 0.7, "effective_density_of_conduction_states_at_300_K_per_cm3": 1.5e+19, "conduction_bottom_at": "Γ", "distance_to_the_next_conduction_band_eV": 0.26, "hole_mass_mₑ": 11, "hole_masses_by_direction_mₑ": {"in the ab plane": 12, "along c": 9.2}, "hole_density_of_states_mass_mₑ": 9.2, "effective_density_of_valence_states_at_300_K_per_cm3": 7e+20, "valence_top_at": "Γ", "distance_to_the_next_valence_band_eV": 0.0}, "structure": {"cell": {"a": 9.534, "c": 25.081}, "sites": [["Y", "12c", 0, 0, 0.1453], ["Se", "18e", 0.2834, 0, 0.25], ["O", "36f", 0.0415, 0.2068, 0.1981], ["O", "36f", 0.0302, 0.2062, 0.9046]], "relaxed_in": "r²SCAN", "starting_structure": "a guess, made by putting other elements into another crystal's structure, and relaxing or resizing it with learned potentials"}, "ground_state": {"method": "r²SCAN", "program": "dft", "energy_above_hull_meV_per_atom": 0, "magnetic_order": "none"}, "notes_on_the_results": {"notes": ["A check of the slopes at some points suggests that the interpolation makes the holes about 11% too heavy."]}, "run_times": {"this_property": ["r²SCAN single point with band energies, 5 runs (34 atoms, 16 k-points): from 12 s (bands at 16 k-points) to 1.7 min (bands at 320 k-points) on 16 vCPUs (AMD EPYC), summing to 4.1 min.", "BoltzTraP2, band interpolation and Boltzmann transport (34 atoms, 16 bands, 154 irreducible k-points): 5 s on 4 vCPUs (AMD EPYC).", "Together these used 66 vCPU-minutes."]}}